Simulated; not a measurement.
{"material": "P6/mmm HfB₂(11-20) on I-42m Cu₂ZnGeSe₄(001)", "family": "metals on semiconductors and insulators", "design": {"substrate": "Cu2ZnGeSe4", "film": "HfB2", "fit": 1}, "method": "One abrupt interface between two stoichiometric slabs in vacuum, at 0 K, with the film strained to the substrate. Indices are on the axes of each space group's standard setting. Each crystal was relaxed beforehand in r²SCAN+rVV10 in VASP. The learned potential PET-MAD ranked its faces and endings, and with D3 chose the arrangement, and but for magnetic metals and some other magnets set the film's thinning and inner displacements and each slab's far face, which DFT holds as they are. r²SCAN+rVV10 in our DFT code (PAW, 480 eV, dipole correction) relaxed up to 6 Å on each side of the interface, and the same atoms of each slab alone, for up to three pairs of endings. The values are those of the pair with the highest work of separation less the cost of its two cuts, which is the potential's less what the bare slabs gain in DFT. Band edges are those of the unstrained bulk crystals in HSE06, plus any spin–orbit shift from r²SCAN in VASP, lined up by the atoms' potentials in each slab's middle, and followed to the interface along any field there.", "check_against_measurements": {"summary": "The barriers were compared with published measurements on 249 pairs, whatever face was measured and with a pair's two barriers related by its measured gap, and were 0.45 eV off for electrons and 0.53 for holes (root mean square), with the largest misses on wide gaps. Their differences between two substrates under one metal beat predicting none, though for electrons only narrowly without the gaps of over 5 eV, but those between two metals on one substrate didn't: they were 0.44 eV off against 0.38, though 70% of those measured at 0.2 eV or more had the right sign. The works were compared with those of 62 pairs, mostly from liquid drops on ceramics or glass and then raised by 28% (the median by which the solid metals' calculated surface energies exceed their liquids' measured surface tensions), and were 0.76 J/m² too high on average, most of all on nitrides, SiC and diamond, and their differences were worse than predicting none (1.04 against 0.54 J/m²). The dipole is unchecked. Where two metals' barriers were calculated to differ by 0.65 eV or more, the measured difference was typically a third of that, so a ranking of metals is the calculation's, and may not hold in real contacts. The 25 electron barriers that were calculated at 0.6 eV or less, with 1.5 eV or more for holes, were 0.5 eV too low on average. About a fifth of the library was added after this comparison: most of its magnets, ordered alloys and semimetals, every crystal of over 24 atoms, and those with Pr, Nd or a noble gas. Eleven electron barriers with those metals, seven of them Cr's, were then 0.77 eV off, or 0.43 without Cr on BN, which was 2.2 eV too low. Three more were stopped unfinished.", "properties": {"electron barrier": {"bar": "missed, with an error in a change of substrate of 0.63 eV, against a bar of 0.40 and 1.31 for predicting no change", "least_change_taken_as_resolved": "0.65 eV"}, "hole barrier": {"bar": "missed, with an error in a change of substrate of 0.80 eV, against a bar of 0.40 and 1.71 for predicting no change", "least_change_taken_as_resolved": "0.8 eV"}}, "failed": {"a barrier's change between two metals on one substrate": "an error of 0.44 eV, against a bar of 0.40 and 0.38 for predicting no change", "work of separation": "an error in a change of 1.04 J/m², against a bar of 0.45 and 0.54 for predicting no change"}}, "warnings": ["Nothing tests how far the two crystals would react in time, or whether this interface could be grown. Other faces, endings or oxygen contents can give very different values."], "caution": "Some of these results are doubtful; see the notes after them.", "substrate": {"formula": "Cu2ZnGeSe4", "space_group": "I-42m", "lattice_lengths_A": [5.562, 5.562, 11.136], "face": "(001)", "cells_in_the_ending": 1, "outer_planes_before_relaxing": "Cu, Se₂ at 1.3 Å, ZnGe at 2.8 Å (the cut goes through a plane of Cu₂, and leaves it partly filled, with Cu)", "on_the_relaxed_bare_face": "each element's outermost atom lies at a depth of 0.0 Å for Cu, 0.2 Å for Se, 1.6 Å for Zn and 1.7 Å for Ge", "hse06_gap_eV": 0.8, "r2scan_rvv10_gap_without_spin_orbit_coupling_eV": 0.11, "spin_orbit_coupling_included": true, "bare_ionisation_energy_eV": 5.18, "bare_electron_affinity_eV": 4.38}, "film": {"formula": "HfB2", "space_group": "P6/mmm", "lattice_lengths_A": [3.133, 3.133, 3.475], "face": "(11-20)", "cells_in_the_ending": 1, "outer_planes_before_relaxing": "HfB₂, HfB₂ at 1.6 Å", "on_the_relaxed_bare_face": "each element's outermost atom lies at a depth of 0.0 Å for Hf and 0.1 Å for B", "note": "The lattice lengths are the unstrained crystal's, and the bare levels the strained film's.", "bare_work_function_eV": 4.6}, "fit": "5 cells of HfB₂(11-20) on 3 of Cu₂ZnGeSe₄(001), with [1-100] along [100], in 92.8 Å² and 216 atoms; the film is strained by +2.5% and −4.0% in the plane and +0.9% along its normal", "values": {"electron_barrier_eV": 0.37, "hole_barrier_eV": 0.42, "work_of_separation_J_per_m2": 2.17, "shortest_distance_across_A": 2.09, "interface_dipole_eV": -0.16}, "standard_errors": {"electron_barrier_eV": 0.2, "hole_barrier_eV": 0.2, "interface_dipole_eV": 0.2}, "definitions": {"electron_barrier_eV": "The substrate's conduction edge less the Fermi level.", "hole_barrier_eV": "The Fermi level less the substrate's valence edge.", "work_of_separation_J_per_m2": "The energy to part the interface into two relaxed slabs, with the film still strained.", "shortest_distance_across_A": "The shortest distance between an atom of the substrate and one of the film.", "interface_dipole_eV": "How far joining raises the film's levels against the substrate's, from where a common vacuum level puts them.", "standard_errors": "Rough allowances for tied endings, a field in a slab, charge in r²SCAN's bands or a semimetal's gap on the k-mesh. They aren't statistical, and leave out the method's own error."}, "search": ["the learned potential PET-MAD, with D3's dispersion, relaxed 32 placings, and has a work of separation of 2.21 J/m² for this one", "Cu₂ZnGeSe₄ ends, before relaxing and in one cell of its face, in Cu, Se₂ at 1.3 Å, ZnGe at 2.8 Å (the cut goes through a plane of Cu₂, and leaves it partly filled, with Cu)", "HfB₂ ends, before relaxing and in one cell of its face, in HfB₂, HfB₂ at 1.6 Å"], "other_endings": [], "bonding": "shortest distance across 2.09 Å (B–Se, the film's atom first); contacts within 1.17 times their covalent radii and 0.7 Å of both atoms' shortest: B–Se 3.2 per nm² at 2.09–2.22 Å, B–Cu 12.9 per nm² at 2.12–2.24 Å, Hf–Cu 4.3 per nm² at 2.61–2.86 Å, Hf–Se 9.7 per nm² at 2.66–2.99 Å", "structure": {"cell_A": [[5.562, 0.0, 0.0], [0.0, 16.684, 0.0], [0.0, 0.0, 48.0]], "symbols": "Cu Se Se Zn Ge Se Se Cu Cu Se Se Zn Ge Se Se Cu Cu Se Se Zn Ge Se Se Cu Cu Se Se Zn Ge Se Se Cu Cu Se Se Zn Ge Se Se Cu Cu Se Se Zn Ge Se Se Cu Cu Se Se Zn Ge Se Se Cu Cu Se Se Zn Ge Se Se Cu Cu Se Se Zn Ge Se Se Cu Cu Se Se Zn Ge Se Se Cu Cu Se Se Zn Ge Se Se Cu Cu Se Se Zn Ge Se Se Cu Hf B B Hf B B Hf B B Hf B B Hf B B Hf B B Hf B B Hf B B Hf B B Hf B B Hf B B Hf B B Hf B B Hf B B Hf B B Hf B B Hf B B Hf B B Hf B B Hf B B Hf B B Hf B B Hf B B Hf B B Hf B B Hf B B Hf B B Hf B B Hf B B Hf B B Hf B B Hf B B Hf B B Hf B B Hf B B Hf B B Hf B B Hf B B Hf B B Hf B B", "substrate_atoms": 96, "positions_from_the_learned_potential_A": [[2.78, 5.58, 7.24], [1.17, 4.06, 7.43], [4.4, 1.51, 7.43], [2.78, 2.78, 8.84], [5.56, 5.56, 8.9], [4.18, 4.2, 10.34], [1.37, 1.36, 10.34], [5.56, 2.78, 11.68], [2.78, 5.56, 11.68], [4.14, 1.42, 13.03], [1.42, 4.14, 13.03], [5.56, 5.56, 14.47], [2.78, 2.78, 14.47], [1.42, 1.42, 15.91], [4.14, 4.14, 15.91], [2.78, 5.56, 17.25], [5.56, 2.78, 17.25], [1.36, 4.2, 18.6], [4.2, 1.36, 18.6], [2.78, 2.78, 20.04], [5.56, 5.56, 20.04], [4.2, 4.2, 21.48], [1.36, 1.36, 21.48], [0.06, 2.84, 22.87], [2.8, 5.55, 22.79], [4.22, 1.47, 24.31], [1.49, 4.2, 24.24], [5.18, 16.41, 25.7], [2.27, 2.32, 25.61], [1.26, 0.37, 27.8], [3.6, 3.63, 27.72], [5.22, 2.02, 28.69], [2.78, 11.14, 7.24], [1.17, 9.62, 7.43], [4.4, 7.07, 7.43], [2.78, 8.34, 8.84], [5.56, 11.12, 8.9], [4.18, 9.76, 10.34], [1.37, 6.92, 10.34], [5.56, 8.34, 11.68], [2.78, 11.12, 11.68], [4.14, 6.98, 13.03], [1.42, 9.71, 13.03], [5.56, 11.12, 14.47], [2.78, 8.34, 14.47], [1.42, 6.98, 15.91], [4.14, 9.71, 15.91], [2.78, 11.12, 17.25], [5.56, 8.34, 17.25], [1.36, 9.76, 18.6], [4.2, 6.92, 18.6], [2.78, 8.34, 20.04], [5.56, 11.12, 20.04], [4.2, 9.76, 21.48], [1.36, 6.92, 21.48], [0.07, 8.42, 22.75], [2.83, 11.17, 22.8], [4.28, 6.96, 24.02], [1.4, 9.78, 24.11], [0.67, 6.25, 25.26], [2.49, 7.94, 25.29], [1.29, 6.85, 27.84], [3.7, 9.32, 26.94], [5.19, 8.64, 28.66], [2.78, 0.02, 7.24], [1.17, 15.18, 7.43], [4.4, 12.63, 7.43], [2.78, 13.9, 8.84], [5.56, 16.68, 8.9], [4.18, 15.32, 10.34], [1.37, 12.48, 10.34], [5.56, 13.9, 11.68], [2.78, 16.68, 11.68], [4.14, 12.54, 13.03], [1.42, 15.27, 13.03], [5.56, 16.68, 14.47], [2.78, 13.9, 14.47], [1.42, 12.54, 15.91], [4.14, 15.27, 15.91], [2.78, 16.68, 17.25], [5.56, 13.9, 17.25], [1.36, 15.32, 18.6], [4.2, 12.49, 18.6], [2.78, 13.9, 20.04], [5.56, 16.68, 20.04], [4.2, 15.32, 21.48], [1.36, 12.49, 21.48], [5.54, 13.89, 22.86], [2.82, 0.05, 22.93], [4.13, 12.51, 24.26], [1.34, 15.28, 24.26], [5.31, 10.8, 25.66], [2.59, 13.76, 25.65], [1.47, 12.05, 27.02], [3.99, 14.88, 27.2], [5.3, 12.09, 28.7], [5.25, 1.99, 40.76], [3.37, 3.66, 40.67], [1.58, 3.65, 40.67], [2.47, 1.99, 39.15], [0.62, 3.65, 39.15], [4.33, 3.65, 39.16], [5.25, 1.99, 37.58], [3.41, 3.65, 37.56], [1.54, 3.65, 37.56], [2.47, 1.99, 36.0], [0.62, 3.66, 36.0], [4.32, 3.66, 36.0], [5.25, 1.99, 34.44], [3.4, 3.66, 34.43], [1.54, 3.66, 34.43], [2.47, 1.98, 32.85], [0.63, 3.66, 32.88], [4.32, 3.66, 32.86], [5.25, 1.98, 31.36], [3.4, 3.64, 31.25], [1.57, 3.64, 31.29], [2.46, 2.0, 29.64], [0.62, 3.64, 29.83], [4.44, 3.67, 29.78], [5.25, 5.32, 40.76], [3.37, 6.99, 40.67], [1.58, 6.99, 40.67], [2.47, 5.32, 39.15], [0.62, 6.99, 39.15], [4.33, 6.99, 39.16], [5.25, 5.32, 37.58], [3.41, 6.99, 37.56], [1.54, 6.99, 37.56], [2.47, 5.32, 36.0], [0.62, 6.99, 36.0], [4.32, 6.99, 36.0], [5.25, 5.33, 34.43], [3.4, 6.99, 34.43], [1.55, 6.99, 34.42], [2.47, 5.33, 32.84], [0.62, 6.99, 32.85], [4.31, 7.0, 32.87], [5.25, 5.32, 31.28], [3.37, 7.0, 31.27], [1.55, 7.0, 31.22], [2.48, 5.3, 29.63], [0.5, 6.95, 29.77], [4.32, 6.99, 29.83], [5.25, 8.66, 40.76], [3.37, 10.33, 40.67], [1.58, 10.33, 40.67], [2.47, 8.66, 39.15], [0.62, 10.33, 39.15], [4.33, 10.33, 39.16], [5.25, 8.66, 37.58], [3.41, 10.33, 37.56], [1.54, 10.33, 37.56], [2.47, 8.66, 36.0], [0.62, 10.33, 36.0], [4.32, 10.33, 36.0], [5.25, 8.66, 34.43], [3.4, 10.33, 34.43], [1.55, 10.33, 34.43], [2.47, 8.67, 32.83], [0.64, 10.32, 32.86], [4.32, 10.33, 32.87], [5.25, 8.68, 31.31], [3.4, 10.34, 31.24], [1.58, 10.33, 31.23], [2.51, 8.67, 29.54], [0.61, 10.32, 29.74], [4.39, 10.38, 29.76], [5.25, 12.0, 40.76], [3.37, 13.67, 40.67], [1.58, 13.66, 40.67], [2.47, 12.0, 39.15], [0.62, 13.66, 39.15], [4.33, 13.66, 39.16], [5.25, 12.0, 37.58], [3.41, 13.66, 37.56], [1.54, 13.67, 37.56], [2.47, 12.0, 36.0], [0.62, 13.67, 36.0], [4.32, 13.67, 36.0], [5.25, 12.0, 34.44], [3.4, 13.67, 34.43], [1.55, 13.67, 34.43], [2.48, 11.99, 32.84], [0.63, 13.67, 32.87], [4.32, 13.67, 32.87], [5.27, 11.99, 31.34], [3.39, 13.66, 31.26], [1.56, 13.67, 31.26], [2.47, 12.02, 29.59], [0.58, 13.69, 29.82], [4.39, 13.64, 29.8], [5.25, 15.33, 40.76], [3.37, 0.32, 40.67], [1.58, 0.32, 40.67], [2.47, 15.33, 39.15], [0.62, 0.32, 39.15], [4.33, 0.32, 39.16], [5.25, 15.33, 37.58], [3.41, 0.32, 37.56], [1.54, 0.32, 37.56], [2.47, 15.33, 36.0], [0.62, 0.32, 36.0], [4.32, 0.32, 36.0], [5.25, 15.33, 34.43], [3.4, 0.31, 34.43], [1.54, 0.31, 34.42], [2.47, 15.33, 32.83], [0.62, 0.3, 32.85], [4.31, 0.31, 32.88], [5.23, 15.33, 31.26], [3.37, 0.32, 31.28], [1.54, 0.32, 31.23], [2.51, 15.34, 29.57], [0.49, 0.29, 29.76], [4.31, 0.35, 29.82]], "relaxed_positions_A": [[2.78, 5.58, 7.24], [1.17, 4.06, 7.43], [4.4, 1.51, 7.43], [2.78, 2.78, 8.84], [5.56, 5.56, 8.9], [4.18, 4.2, 10.34], [1.37, 1.36, 10.34], [5.56, 2.78, 11.68], [2.78, 5.56, 11.68], [4.14, 1.42, 13.03], [1.42, 4.14, 13.03], [5.56, 5.56, 14.47], [2.78, 2.78, 14.47], [1.42, 1.42, 15.91], [4.14, 4.14, 15.91], [2.78, 5.56, 17.25], [5.56, 2.78, 17.25], [1.36, 4.2, 18.6], [4.2, 1.36, 18.6], [2.78, 2.78, 20.04], [5.56, 5.56, 20.04], [4.2, 4.2, 21.48], [1.36, 1.36, 21.48], [0.07, 2.86, 22.85], [2.8, 5.55, 22.77], [4.23, 1.48, 24.27], [1.5, 4.21, 24.22], [5.13, 16.37, 25.63], [2.24, 2.27, 25.52], [1.27, 0.41, 27.79], [3.6, 3.64, 27.73], [5.21, 2.02, 28.71], [2.78, 11.14, 7.24], [1.17, 9.62, 7.43], [4.4, 7.07, 7.43], [2.78, 8.34, 8.84], [5.56, 11.12, 8.9], [4.18, 9.76, 10.34], [1.37, 6.92, 10.34], [5.56, 8.34, 11.68], [2.78, 11.12, 11.68], [4.14, 6.98, 13.03], [1.42, 9.71, 13.03], [5.56, 11.12, 14.47], [2.78, 8.34, 14.47], [1.42, 6.98, 15.91], [4.14, 9.71, 15.91], [2.78, 11.12, 17.25], [5.56, 8.34, 17.25], [1.36, 9.76, 18.6], [4.2, 6.92, 18.6], [2.78, 8.34, 20.04], [5.56, 11.12, 20.04], [4.2, 9.76, 21.48], [1.36, 6.92, 21.48], [0.05, 8.4, 22.75], [2.84, 11.17, 22.79], [4.28, 6.93, 24.04], [1.41, 9.78, 24.08], [0.72, 6.27, 25.24], [2.53, 7.98, 25.3], [1.27, 6.86, 27.84], [3.73, 9.37, 26.92], [5.2, 8.61, 28.65], [2.78, 0.02, 7.24], [1.17, 15.18, 7.43], [4.4, 12.63, 7.43], [2.78, 13.9, 8.84], [5.56, 16.68, 8.9], [4.18, 15.32, 10.34], [1.37, 12.48, 10.34], [5.56, 13.9, 11.68], [2.78, 16.68, 11.68], [4.14, 12.54, 13.03], [1.42, 15.27, 13.03], [5.56, 16.68, 14.47], [2.78, 13.9, 14.47], [1.42, 12.54, 15.91], [4.14, 15.27, 15.91], [2.78, 16.68, 17.25], [5.56, 13.9, 17.25], [1.36, 15.32, 18.6], [4.2, 12.49, 18.6], [2.78, 13.9, 20.04], [5.56, 16.68, 20.04], [4.2, 15.32, 21.48], [1.36, 12.49, 21.48], [5.56, 13.9, 22.84], [2.81, 0.05, 22.92], [4.14, 12.52, 24.22], [1.35, 15.29, 24.25], [5.32, 10.83, 25.62], [2.59, 13.74, 25.65], [1.45, 12.06, 27.01], [4.0, 14.88, 27.16], [5.26, 12.07, 28.72], [5.24, 1.98, 40.79], [3.35, 3.65, 40.7], [1.57, 3.65, 40.71], [2.46, 1.99, 39.19], [0.61, 3.65, 39.19], [4.31, 3.65, 39.19], [5.24, 1.99, 37.62], [3.39, 3.65, 37.6], [1.53, 3.65, 37.6], [2.46, 1.99, 36.03], [0.61, 3.66, 36.03], [4.31, 3.66, 36.03], [5.24, 1.98, 34.46], [3.39, 3.66, 34.45], [1.53, 3.66, 34.46], [2.46, 1.98, 32.89], [0.62, 3.66, 32.9], [4.3, 3.66, 32.87], [5.24, 1.98, 31.36], [3.39, 3.64, 31.26], [1.55, 3.65, 31.3], [2.46, 2.0, 29.64], [0.6, 3.64, 29.85], [4.43, 3.68, 29.79], [5.24, 5.32, 40.79], [3.35, 6.99, 40.7], [1.57, 6.99, 40.71], [2.46, 5.32, 39.19], [0.61, 6.99, 39.19], [4.31, 6.99, 39.19], [5.24, 5.32, 37.62], [3.39, 6.99, 37.6], [1.53, 6.99, 37.6], [2.46, 5.32, 36.03], [0.61, 6.99, 36.03], [4.31, 6.99, 36.03], [5.24, 5.33, 34.46], [3.39, 7.0, 34.45], [1.53, 7.0, 34.44], [2.46, 5.33, 32.87], [0.62, 7.0, 32.86], [4.3, 7.0, 32.89], [5.24, 5.32, 31.29], [3.36, 7.01, 31.28], [1.54, 7.01, 31.24], [2.47, 5.3, 29.64], [0.49, 6.94, 29.79], [4.31, 6.99, 29.85], [5.24, 8.66, 40.79], [3.35, 10.33, 40.7], [1.57, 10.33, 40.71], [2.46, 8.66, 39.19], [0.61, 10.33, 39.19], [4.31, 10.33, 39.19], [5.24, 8.66, 37.62], [3.39, 10.33, 37.6], [1.53, 10.33, 37.6], [2.46, 8.66, 36.03], [0.61, 10.33, 36.03], [4.31, 10.33, 36.03], [5.24, 8.66, 34.46], [3.39, 10.33, 34.45], [1.53, 10.33, 34.45], [2.46, 8.67, 32.87], [0.62, 10.33, 32.88], [4.31, 10.33, 32.88], [5.24, 8.68, 31.32], [3.39, 10.33, 31.25], [1.56, 10.33, 31.25], [2.49, 8.67, 29.56], [0.6, 10.32, 29.74], [4.35, 10.37, 29.76], [5.24, 12.0, 40.79], [3.35, 13.67, 40.7], [1.57, 13.66, 40.71], [2.46, 12.0, 39.19], [0.61, 13.66, 39.19], [4.31, 13.66, 39.19], [5.24, 12.0, 37.62], [3.39, 13.66, 37.6], [1.53, 13.67, 37.6], [2.46, 12.0, 36.03], [0.61, 13.67, 36.03], [4.31, 13.67, 36.03], [5.24, 12.0, 34.47], [3.39, 13.67, 34.45], [1.53, 13.67, 34.45], [2.46, 11.99, 32.87], [0.62, 13.67, 32.89], [4.3, 13.67, 32.88], [5.26, 11.98, 31.33], [3.38, 13.66, 31.27], [1.55, 13.66, 31.27], [2.46, 12.01, 29.62], [0.57, 13.69, 29.83], [4.36, 13.65, 29.81], [5.24, 15.33, 40.79], [3.35, 0.32, 40.7], [1.57, 0.32, 40.71], [2.46, 15.33, 39.19], [0.61, 0.32, 39.19], [4.31, 0.32, 39.19], [5.24, 15.33, 37.62], [3.39, 0.32, 37.6], [1.53, 0.32, 37.6], [2.46, 15.33, 36.03], [0.61, 0.32, 36.03], [4.31, 0.32, 36.03], [5.24, 15.33, 34.46], [3.39, 0.31, 34.46], [1.53, 0.31, 34.44], [2.46, 15.33, 32.86], [0.61, 0.3, 32.86], [4.3, 0.31, 32.89], [5.22, 15.33, 31.27], [3.36, 0.32, 31.28], [1.53, 0.31, 31.23], [2.49, 15.35, 29.57], [0.49, 0.29, 29.77], [4.3, 0.34, 29.83]], "largest_force_eV_per_A": 0.02}, "notes_on_the_results": {"known_limit": "Against measurements of liquid metals on crystals with a gap, this method's works of separation did worse than predicting no change. They are those of ideal, clean faces, and can be many times the measured ones, above all on diamond, SiC and nitrides. Our DFT code often warns that a k-mesh, which is shifted off Γ, lacks the crystal's symmetry. For 107 bulk crystals with that warning, the HSE06 gaps were within 0.1 eV of VASP's. Its effect on the slabs is untested. ", "warnings": ["Cu₂ZnGeSe₄'s bare levels, and so the dipole, are those of its partly filled plane, and may be far from a real surface's. So may the line-up, where the crystals hardly bond.", "The Fermi level has reached r²SCAN's own valence band, whose carriers hold it back, so the barriers are less sure. The edges are read just behind the relaxed atoms.", "The joined cell has rearranged, moving an atom of Cu in Cu₂ZnGeSe₄ by 1.9 Å, and another search could end elsewhere.", "The crystals have begun to react or mix, and the values include that. These atoms have lost at least half of their shortest bonds to their own crystal, and are bonded to the other: 1 Cu of Cu₂ZnGeSe₄ (from Se to B)."]}, "run_times": ["structure search with the learned potential PET-MAD and D3 (216 atoms): 413 s on 16 vCPUs (AMD EPYC).", "r²SCAN+rVV10 potentials and edges of a bulk crystal in our DFT code (8 atoms): 9 s on 16 vCPUs (Intel Xeon).", "HSE06 band edges of a bulk crystal in our DFT code (8 atoms): 12 s on 16 vCPUs (AMD EPYC).", "r²SCAN+rVV10 relaxation of a slab in our DFT code, 3 runs (96 to 216 atoms): 171 to 1,312 s each on 16 vCPUs (AMD EPYC, Intel Xeon).", "r²SCAN+rVV10 single point of a slab in our DFT code, 3 runs (96 to 216 atoms): 140 to 781 s each on 16 vCPUs (Intel Xeon)."]}